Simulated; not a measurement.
{"property": "wetting of a surface by a metal: the energies of its first pseudomorphic layers", "metal": "Ti", "substrate": "Ta(110)", "series": ["Whole layers on Ta(110), by the metal", "Whole layers of Ti, by the substrate"], "slab": "The slab was cut from the bulk crystal, and its lowest 2 atoms are held. Its cell has 8 atoms.", "method": "Plane-wave PAW DFT, with a dipole correction, a 17×15 k-mesh and 0.15 eV of Gaussian smearing, from which the energies are extrapolated to none. r²SCAN+rVV10 (cutoff 450 eV) chose the structures. PBEsol (420 eV), rev-vdW-DF2 (420 eV) and RPBE (420 eV) relaxed those again wherever they give a value, with no wider search. Each of these has its own lattice constant. In the DFT code each final energy had a search for lower electronic states with collinear spins, which doesn't try every magnetic order. There is no spin–orbit, zero-point or thermal term, and no vibrations were calculated. The free atom is in each method's lowest state, which needn't be the real atom's.", "search": "Each layer has one atom in the face's smallest cell. It was relaxed from each deep hollow of the best stack so far. Each method then relaxed the best again from a shifted start with no symmetry, while the other places may be saddles. The buried layer began as the first, with its atom and the substrate's top one swapped. The face's smallest cell allows nothing with a longer period, such as a slightly denser or looser layer, a dislocation, a ripple, or an alloy or antiferromagnetic order within a layer, any of which could lie lower. The clean face is unreconstructed too, which favours wetting where the real one reconstructs.", "definitions": "A layer's energy is the best stack's with it less the best without it, for each atom, over the unstrained bulk metal. If the first is negative, a whole layer is lower than large islands on this bare surface, so the metal wets it in equilibrium. If it's positive, this pseudomorphic layer alone doesn't wet.", "known_errors": "This method missed our own mark against measurements. In r²SCAN+rVV10 the first layer's sign gave the observed growth in 29 of 35 pairs, and wrongly said 'wets' in 1 and 'does not wet' in 5, while guessing that metals alone are wetted gets 29. Most of the latter misses are cobalt's. Real growth needn't be in equilibrium, and no nitride or carbide was among those pairs. On twelve of their own faces, metals' layers, which should be zero, were within 0.04 eV of it (about 1% of their cohesive energies). The smallest cell can hold a layer that isn't stable. Growing a stack layer by layer can miss a lower one. ", "doubts": ["Some of these results are doubtful; see the notes after them."], "layers'_energies_over_the_bulk_metal_eV": {"layer 1": {"r²SCAN+rVV10": -0.34, "PBEsol": -0.22, "rev-vdW-DF2": -0.21, "RPBE": -0.23}, "layer 2": {"r²SCAN+rVV10": 0.08, "PBEsol": 0.02, "rev-vdW-DF2": 0.0, "RPBE": 0.05}, "layer 3": {"r²SCAN+rVV10": 0.06, "PBEsol": 0.06, "rev-vdW-DF2": 0.06, "RPBE": 0.05}}, "agreement_on_the_sign": {"layer 1": "all 4 methods agree", "layer 2": "too close to tell, as a value is within 0.04 eV of zero", "layer 3": "all 4 methods agree"}, "first_layer's_change_of_the_surface_energy_J_per_m2": {"r²SCAN+rVV10": -0.71, "PBEsol": -0.47, "rev-vdW-DF2": -0.43, "RPBE": -0.46}, "first_layer's_binding_against_free_atoms_eV": {"r²SCAN+rVV10": 5.22, "PBEsol": 6.05, "rev-vdW-DF2": 5.59, "RPBE": 5.04}, "first_layer_buried_under_the_substrate's_top_layer_over_lying_on_it_eV": {"r²SCAN+rVV10": 0.49, "PBEsol": 0.36, "rev-vdW-DF2": 0.33, "RPBE": 0.36}, "free_atom's_unpaired_electrons": {"r²SCAN+rVV10": 4.0, "PBEsol": 4.0, "rev-vdW-DF2": 3.5, "RPBE": 3.7}, "bulk_metal_cohesive_energy_eV": {"r²SCAN+rVV10": 4.87, "PBEsol": 5.82, "rev-vdW-DF2": 5.38, "RPBE": 4.81}, "in_r²SCAN+rVV10": {"surface_cell_ang": [[2.853, 0.0], [1.902, 2.69]], "bulk_metal": "hcp, with a = 2.928 Å and c = 4.625 Å", "principal_strains_of_the_layers_percent": {"against its own hcp (0001)": [12.5, -8.1], "against bcc (110) at the same volume per atom": [1.3, 1.3]}, "clean_slab": {"work_function_eV": 4.94}, "with 1 layer": {"neighbours_beneath_from_the_first_layer_up": ["2 Ta at 2.75 Å and 2 Ta at 3.20 Å, and straight above Ta at a depth of 4.54 Å"], "bader_charges_from_the_first_layer_up_e": [0.39], "Hirshfeld_moments_from_the_first_layer_up_muB": [1.63], "top_layer's_d_band_centre_within_-10_to_8_eV_of_the_Fermi_level_eV": 1.44, "work_function_eV": 4.0, "atoms_ang": ["Ta 0.000 0.000 2.000", "Ta 0.951 1.345 4.329", "Ta 0.001 -0.001 6.642", "Ta 0.953 1.344 8.977", "Ta 0.003 -0.002 11.304", "Ta 0.954 1.342 13.640", "Ta 0.004 -0.003 15.968", "Ta 0.955 1.341 18.306", "Ti 1.907 2.686 20.505"]}, "with 2 layers": {"neighbours_beneath_from_the_first_layer_up": ["2 Ta at 2.86 Å and 1 Ta at 3.15 Å", "1 Ti at 2.72 Å, 1 Ti at 2.73 Å and 1 Ti at 2.87 Å"], "Hirshfeld_moments_from_the_first_layer_up_muB": [0.44, -1.31], "top_layer's_d_band_centre_within_-10_to_8_eV_of_the_Fermi_level_eV": 1.34, "work_function_eV": 4.12, "atoms_ang": ["Ta 0.000 0.000 2.000", "Ta 0.951 1.345 4.329", "Ta -0.001 0.001 6.643", "Ta 0.949 1.346 8.977", "Ta -0.004 0.001 11.306", "Ta 0.956 1.340 13.636", "Ta 0.006 -0.005 15.972", "Ta 0.950 1.345 18.282", "Ti 1.726 2.815 20.614", "Ti 3.010 3.924 22.746"]}, "with 3 layers": {"neighbours_beneath_from_the_first_layer_up": ["2 Ta at 2.80 Å and 1 Ta at 2.97 Å", "2 Ti at 2.86 Å and 1 Ti at 2.99 Å, and straight above Ta at a depth of 4.53 Å", "2 Ti at 2.71 Å and 1 Ti at 2.84 Å, and straight above Ti at a depth of 4.41 Å"], "Hirshfeld_moments_from_the_first_layer_up_muB": [-0.11, 0.35, -1.27], "top_layer's_d_band_centre_within_-10_to_8_eV_of_the_Fermi_level_eV": 1.3, "work_function_eV": 4.07, "atoms_ang": ["Ta 0.000 0.000 2.000", "Ta 0.951 1.345 4.329", "Ta -0.001 0.001 6.642", "Ta 0.948 1.346 8.978", "Ta -0.005 0.002 11.304", "Ta 0.957 1.339 13.638", "Ta 0.009 -0.007 15.967", "Ta 0.953 1.343 18.306", "Ti 1.597 2.905 20.538", "Ti 2.896 4.004 22.837", "Ti 6.353 5.593 24.949"]}, "with the buried layer": {"top_atoms_ang": ["Ta 0.961 1.338 13.637", "Ta 0.002 0.000 15.955", "Ti 0.749 1.492 18.264", "Ta 2.032 2.601 20.394"]}}, "notes_on_the_results": {"doubts": ["With the buried layer, a layer moved from r²SCAN+rVV10's structure by 0.4 Å in PBEsol, so that energy is of another structure, which also affects any that is counted from it."]}, "run_times": ["r²SCAN+rVV10 relaxation of a bulk metal in the DFT code, 2 runs (1 to 2 atoms): 12 s each on 8 vCPUs (AMD EPYC).", "r²SCAN+rVV10 relaxation of a clean slab (8 atoms): 150 s on 16 vCPUs (AMD EPYC).", "r²SCAN+rVV10 relaxation of whole layers, with the search for lower states, in the DFT code, 10 runs (9 to 11 atoms): 322 to 1,020 s each on 8 vCPUs (AMD EPYC).", "r²SCAN+rVV10 relaxation of whole layers from a shifted start, with no symmetry, in the DFT code, 4 runs (9 to 11 atoms): 54 to 229 s each on 8 vCPUs (AMD EPYC).", "PBEsol relaxation of a bulk metal in the DFT code, 2 runs (1 to 2 atoms): 8 to 9 s each on 8 vCPUs (AMD EPYC).", "PBEsol relaxation of a clean slab (8 atoms): 16 s on 16 vCPUs (AMD EPYC).", "PBEsol relaxation of whole layers, with the search for lower states, in the DFT code, 4 runs (9 to 11 atoms): 136 to 326 s each on 8 vCPUs (AMD EPYC).", "PBEsol relaxation of whole layers from a shifted start, with no symmetry, in the DFT code, 4 runs (9 to 11 atoms): 66 to 248 s each on 8 vCPUs (AMD EPYC).", "rev-vdW-DF2 relaxation of a bulk metal in the DFT code, 2 runs (1 to 2 atoms): 9 to 11 s each on 8 vCPUs (AMD EPYC).", "rev-vdW-DF2 relaxation of a clean slab (8 atoms): 24 s on 16 vCPUs (AMD EPYC).", "rev-vdW-DF2 relaxation of whole layers, with the search for lower states, in the DFT code, 4 runs (9 to 11 atoms): 117 to 320 s each on 8 vCPUs (AMD EPYC).", "rev-vdW-DF2 relaxation of whole layers from a shifted start, with no symmetry, in the DFT code, 4 runs (9 to 11 atoms): 39 to 246 s each on 8 vCPUs (AMD EPYC).", "RPBE relaxation of a bulk metal in the DFT code, 2 runs (1 to 2 atoms): 9 s each on 8 vCPUs (AMD EPYC).", "RPBE relaxation of a clean slab (8 atoms): 25 s on 16 vCPUs (AMD EPYC).", "RPBE relaxation of whole layers, with the search for lower states, in the DFT code, 4 runs (9 to 11 atoms): 110 to 257 s each on 8 vCPUs (AMD EPYC).", "RPBE relaxation of whole layers from a shifted start, with no symmetry, in the DFT code, 4 runs (9 to 11 atoms): 57 to 141 s each on 8 vCPUs (AMD EPYC).", "r²SCAN+rVV10 single point of a clean slab, with the search for lower states, in the DFT code (8 atoms): 138 s on 16 vCPUs (AMD EPYC).", "r²SCAN+rVV10 states of a free atom in the DFT code (1 atoms): 146 s on 8 vCPUs (AMD EPYC).", "PBEsol single point of a clean slab, with the search for lower states, in the DFT code (8 atoms): 59 s on 16 vCPUs (AMD EPYC).", "PBEsol states of a free atom in the DFT code (1 atoms): 24 s on 8 vCPUs (AMD EPYC).", "rev-vdW-DF2 single point of a clean slab, with the search for lower states, in the DFT code (8 atoms): 64 s on 16 vCPUs (AMD EPYC).", "rev-vdW-DF2 states of a free atom in the DFT code (1 atoms): 72 s on 8 vCPUs (AMD EPYC).", "RPBE single point of a clean slab, with the search for lower states, in the DFT code (8 atoms): 56 s on 16 vCPUs (AMD EPYC).", "RPBE states of a free atom in the DFT code (1 atoms): 65 s on 8 vCPUs (AMD EPYC)."]}